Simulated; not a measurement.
{"material": "Pnma ScAlO₃(001) on F-43m CuI(110)", "family": "junctions of semiconductors and insulators", "design": {"substrate": "CuI", "film": "ScAlO3", "fit": 1}, "method": "One abrupt interface between two stoichiometric slabs in vacuum, at 0 K, with the film strained to the substrate. Indices are on the axes of each space group's standard setting. Each crystal was relaxed beforehand in r²SCAN+rVV10 in VASP. The learned potential PET-MAD ranked its faces and endings, and with D3 chose the arrangement, and but for magnetic metals and some other magnets set the film's thinning and inner displacements and each slab's far face, which DFT holds as they are. r²SCAN+rVV10 in our DFT code (PAW, 480 eV, dipole correction) relaxed up to 6 Å on each side of the interface, and the same atoms of each slab alone, for up to three pairs of endings. The values are those of the pair with the highest work of separation less the cost of its two cuts, which is the potential's less what the bare slabs gain in DFT. Band edges are those of the unstrained bulk crystals in HSE06, plus any spin–orbit shift from r²SCAN in VASP, lined up by the atoms' potentials in each slab's middle, and followed to the interface along any field there.", "check_against_measurements": {"summary": "The valence offsets were compared with published measurements on 103 pairs, whatever face was measured, and the conduction offsets on 40, many of them derived from measured gaps. They were 0.91 and 0.93 eV off (root mean square). Half of the valence offsets were within 0.38 eV, but 19 missed by over 1 eV, and the worst by 3.9 eV. Sorted afterwards, those with a face that is said to be made neutral by a partly filled plane, or with a warning of a field, did no better than predicting no change, and those with a gap of over 6 eV were about 1.2 eV off. The work and the dipole are unchecked. About a fifth of the library was added after this comparison: most of its magnets, ordered alloys and semimetals, every crystal of over 24 atoms, and those with Pr, Nd or a noble gas.", "properties": {"valence offset": {"bar": "missed, with a mean error in a change of 0.92 eV, against a bar of 0.35 and 1.76 for predicting no change", "least_change_taken_as_resolved": "0.95 eV"}, "conduction offset": {"bar": "missed, with a mean error in a change of 0.70 eV, against a bar of 0.35 and 1.42 for predicting no change", "least_change_taken_as_resolved": "0.95 eV"}}}, "known_limit": "Our DFT code often warns that a k-mesh, which is shifted off Γ, lacks the crystal's symmetry. For 107 bulk crystals with that warning, the HSE06 gaps were within 0.1 eV of VASP's. Its effect on the slabs is untested.", "warnings": ["Nothing tests how far the two crystals would react in time, or whether this interface could be grown. Other faces, endings or oxygen contents can give very different values."], "caution": "Some of these results are doubtful; see the notes after them.", "substrate": {"formula": "CuI", "space_group": "F-43m", "lattice_lengths_A": [5.985, 5.985, 5.985], "face": "(110)", "cells_in_the_ending": 1, "outer_planes_before_relaxing": "CuI, CuI at 2.1 Å", "on_the_relaxed_bare_face": "each element's outermost atom lies at a depth of 0.0 Å for I and 1.2 Å for Cu", "hse06_gap_eV": 2.56, "r2scan_rvv10_gap_without_spin_orbit_coupling_eV": 1.67, "spin_orbit_coupling_included": true, "bare_ionisation_energy_eV": 5.41, "bare_electron_affinity_eV": 2.85}, "film": {"formula": "ScAlO3", "space_group": "Pnma", "lattice_lengths_A": [5.224, 7.183, 4.926], "face": "(001)", "cells_in_the_ending": 1, "outer_planes_before_relaxing": "O₂, O at 0.4 Å, Sc₂Al₂ at 0.9 Å, O at 1.5 Å", "on_the_relaxed_bare_face": "each element's outermost atom lies at a depth of 0.0 Å for O, 0.6 Å for Sc and 0.9 Å for Al", "note": "The lattice lengths are the unstrained crystal's, and the bare levels the strained film's.", "hse06_gap_eV": 6.54, "r2scan_rvv10_gap_without_spin_orbit_coupling_eV": 5.15, "spin_orbit_coupling_included": false, "bare_ionisation_energy_eV": 7.69, "bare_electron_affinity_eV": 1.15}, "fit": "2 cells of ScAlO₃(001) on 3 of CuI(110), with [010] along [1-1-2], in 76.0 Å² and 214 atoms; the film is strained by +2.1% and −0.8% in the plane and −0.3% along its normal", "values": {"valence_offset_eV": -2.37, "conduction_offset_eV": 1.61, "work_of_separation_J_per_m2": 0.52, "shortest_distance_across_A": 1.91, "interface_dipole_eV": -0.09, "alignment": "straddling (type I), with the lower conduction edge in CuI and the higher valence edge in CuI"}, "standard_errors": {}, "definitions": {"valence_offset_eV": "The film's valence edge less the substrate's.", "conduction_offset_eV": "The film's conduction edge less the substrate's.", "work_of_separation_J_per_m2": "The energy to part the interface into two relaxed slabs, with the film still strained.", "shortest_distance_across_A": "The shortest distance between an atom of the substrate and one of the film.", "interface_dipole_eV": "How far joining raises the film's levels against the substrate's, from where a common vacuum level puts them."}, "search": ["the learned potential PET-MAD, with D3's dispersion, relaxed 32 placings, and has a work of separation of 0.56 J/m² for this one", "CuI ends, before relaxing and in one cell of its face, in CuI, CuI at 2.1 Å", "ScAlO₃ ends, before relaxing and in one cell of its face, in O₂, O at 0.4 Å, Sc₂Al₂ at 0.9 Å, O at 1.5 Å"], "other_endings": [], "bonding": "shortest distance across 1.91 Å (O–Cu, the film's atom first); contacts within 1.17 times their covalent radii and 0.7 Å of both atoms' shortest: O–Cu 3.9 per nm² at 1.91–1.98 Å, Sc–I 3.9 per nm² at 2.92–3.34 Å", "structure": {"cell_A": [[4.232, 5.985, 0.0], [-8.464, 5.985, 0.0], [0.0, 0.0, 51.2]], "symbols": "Cu I Cu I Cu I Cu I Cu I Cu I Cu I Cu I Cu I Cu I Cu I Cu I Cu I Cu I Cu I Cu I Cu I Cu I Cu I Cu I Cu I Cu I Cu I Cu I Cu I Cu I Cu I O O O Sc Al Al Sc O O O O O O Sc Al Al Sc O O O O O O Sc Al Al Sc O O O O O O Sc Al Al Sc O O O O O O Sc Al Al Sc O O O O O O Sc Al Al Sc O O O O O O Sc Al Al Sc O O O O O O Sc Al Al Sc O O O O O O Sc Al Al Sc O O O O O O Sc Al Al Sc O O O O O O Sc Al Al Sc O O O O O O Sc Al Al Sc O O O O O O Sc Al Al Sc O O O O O O Sc Al Al Sc O O O O O O Sc Al Al Sc O O O O O O Sc Al Al Sc O O O", "substrate_atoms": 54, "positions_from_the_learned_potential_A": [[-4.25, 6.65, 7.87], [-2.13, 7.42, 6.68], [-2.09, 8.7, 8.86], [-4.22, 10.33, 8.99], [-4.23, 5.94, 10.99], [-2.11, 7.43, 11.12], [-2.12, 8.98, 13.19], [-4.23, 10.47, 13.19], [-4.23, 5.99, 15.31], [-2.12, 7.48, 15.31], [-2.12, 8.98, 17.42], [-4.23, 10.47, 17.42], [-4.24, 6.05, 19.47], [-2.11, 7.48, 19.49], [-2.16, 9.0, 21.68], [-4.33, 10.43, 21.82], [-4.04, 5.64, 23.77], [-1.87, 7.04, 23.29], [-0.02, 0.67, 7.87], [-6.36, 7.42, 6.68], [-6.33, 8.7, 8.86], [0.01, 4.35, 8.99], [-4.23, 11.93, 10.99], [-6.34, 7.43, 11.12], [2.12, 2.99, 13.19], [-0.0, 4.49, 13.19], [0.0, 0.0, 15.31], [-6.35, 7.48, 15.31], [2.12, 2.99, 17.42], [0.0, 4.49, 17.42], [-4.25, 11.88, 19.63], [-6.39, 7.45, 19.51], [-6.29, 8.73, 21.78], [0.18, 4.38, 21.66], [3.44, 5.75, 23.87], [-6.26, 7.03, 23.69], [-0.02, 6.65, 7.87], [2.1, 7.42, 6.68], [-2.09, 2.72, 8.86], [-4.22, 4.35, 8.99], [0.01, 5.94, 10.99], [2.12, 7.43, 11.12], [-2.12, 2.99, 13.19], [-4.23, 4.49, 13.19], [0.0, 5.99, 15.31], [2.12, 7.48, 15.31], [-2.12, 2.99, 17.42], [-4.23, 4.49, 17.42], [-0.0, 5.96, 19.58], [2.13, 7.45, 19.52], [-2.08, 3.18, 21.42], [-4.3, 4.49, 21.5], [0.55, 5.5, 23.92], [-2.42, 2.05, 23.72], [-3.25, 10.53, 44.52], [-5.6, 7.22, 44.52], [-5.69, 9.77, 44.19], [-1.54, 2.35, 43.86], [-6.77, 8.35, 43.65], [-4.71, 11.27, 43.65], [-4.01, 8.58, 43.77], [0.22, 1.1, 43.58], [2.17, 5.9, 42.78], [0.58, 3.65, 42.78], [-4.19, 10.48, 42.09], [-5.86, 8.13, 42.09], [-6.05, 5.54, 41.86], [2.34, 4.1, 41.4], [-4.76, 6.88, 41.26], [-2.65, 9.86, 41.26], [-7.65, 6.67, 41.09], [0.71, 5.24, 40.66], [3.13, 6.37, 40.3], [0.45, 2.59, 40.3], [-3.21, 10.85, 39.74], [-5.89, 7.08, 39.74], [-5.64, 9.74, 39.38], [-1.32, 2.19, 38.91], [1.57, 2.39, 38.8], [3.69, 5.38, 38.8], [-4.0, 8.58, 38.69], [0.32, 1.03, 38.21], [2.13, 5.93, 37.86], [0.54, 3.67, 37.86], [-4.22, 10.42, 37.28], [-5.81, 8.16, 37.29], [-6.02, 5.52, 36.93], [2.35, 4.09, 36.46], [-4.78, 6.88, 36.34], [-2.66, 9.87, 36.34], [-7.67, 6.68, 36.23], [0.7, 5.25, 35.76], [3.13, 6.33, 35.4], [0.49, 2.61, 35.4], [-3.22, 10.82, 34.83], [-5.86, 7.1, 34.83], [-5.64, 9.74, 34.47], [-1.32, 2.19, 34.0], [1.57, 2.39, 33.89], [3.69, 5.38, 33.89], [-4.0, 8.58, 33.78], [0.32, 1.03, 33.3], [2.13, 5.93, 32.95], [0.54, 3.67, 32.95], [-4.22, 10.42, 32.37], [-5.81, 8.16, 32.38], [-6.02, 5.52, 32.02], [2.35, 4.09, 31.55], [-4.78, 6.88, 31.43], [-2.66, 9.87, 31.43], [-7.67, 6.68, 31.32], [0.7, 5.25, 30.85], [3.12, 6.36, 30.47], [0.45, 2.6, 30.48], [-3.23, 10.88, 29.94], [-5.9, 7.09, 29.93], [-5.63, 9.71, 29.57], [-1.33, 2.19, 29.12], [1.58, 2.4, 29.0], [3.71, 5.36, 28.97], [-4.0, 8.54, 28.85], [0.29, 1.07, 28.37], [2.14, 5.91, 28.07], [0.58, 3.74, 28.11], [-4.22, 10.32, 27.47], [-5.85, 8.11, 27.38], [-6.14, 5.56, 26.85], [2.3, 4.08, 26.59], [-4.67, 6.81, 26.61], [-2.61, 9.77, 26.66], [-7.74, 6.96, 26.4], [0.66, 5.39, 25.87], [3.21, 6.04, 25.74], [0.66, 2.86, 25.72], [0.98, 7.54, 44.52], [-1.36, 4.23, 44.52], [-1.46, 6.78, 44.19], [-5.77, 5.34, 43.86], [-2.54, 5.36, 43.65], [-0.47, 8.27, 43.65], [0.23, 5.59, 43.77], [-4.01, 4.09, 43.58], [-2.06, 8.89, 42.78], [-3.65, 6.64, 42.78], [0.04, 7.49, 42.09], [-1.62, 5.13, 42.09], [-1.82, 2.54, 41.86], [-1.9, 7.09, 41.4], [-0.53, 3.89, 41.26], [1.58, 6.86, 41.26], [-3.42, 3.68, 41.09], [-3.52, 8.24, 40.66], [-1.11, 9.36, 40.3], [-3.78, 5.59, 40.3], [1.02, 7.86, 39.74], [-1.65, 4.09, 39.74], [-1.41, 6.75, 39.38], [-5.55, 5.19, 38.91], [-2.66, 5.39, 38.8], [-0.54, 8.38, 38.8], [0.23, 5.58, 38.69], [-3.91, 4.02, 38.21], [-2.1, 8.92, 37.86], [-3.69, 6.66, 37.86], [0.01, 7.43, 37.28], [-1.58, 5.17, 37.29], [-1.79, 2.52, 36.93], [-1.88, 7.08, 36.46], [-0.54, 3.89, 36.34], [1.57, 6.88, 36.34], [-3.44, 3.69, 36.23], [-3.53, 8.25, 35.76], [-1.1, 9.33, 35.4], [-3.75, 5.6, 35.4], [1.01, 7.83, 34.83], [-1.63, 4.11, 34.83], [-1.41, 6.75, 34.47], [-5.55, 5.19, 34.0], [-2.66, 5.39, 33.89], [-0.54, 8.38, 33.89], [0.23, 5.58, 33.78], [-3.91, 4.02, 33.3], [-2.1, 8.92, 32.95], [-3.69, 6.66, 32.95], [0.01, 7.43, 32.37], [-1.58, 5.17, 32.38], [-1.79, 2.52, 32.02], [-1.88, 7.08, 31.55], [-0.54, 3.89, 31.43], [1.57, 6.88, 31.43], [-3.44, 3.69, 31.32], [-3.53, 8.25, 30.85], [-1.08, 9.34, 30.52], [-3.75, 5.58, 30.51], [1.0, 7.81, 29.89], [-1.63, 4.1, 29.89], [-1.42, 6.75, 29.54], [-5.54, 5.18, 29.1], [-2.66, 5.39, 28.95], [-0.56, 8.38, 28.97], [0.23, 5.64, 28.9], [-3.9, 4.01, 28.37], [-2.08, 9.05, 28.22], [-3.86, 6.56, 28.19], [0.06, 7.46, 27.38], [-1.54, 5.2, 27.38], [-1.8, 2.56, 26.94], [-1.77, 7.1, 26.21], [-0.47, 3.9, 26.63], [1.68, 6.83, 26.58], [-3.66, 3.71, 26.39], [-3.51, 8.18, 26.16], [-1.18, 9.13, 25.73], [-3.61, 5.61, 25.68]], "relaxed_positions_A": [[-4.25, 6.65, 7.87], [-2.13, 7.42, 6.68], [-2.09, 8.7, 8.86], [-4.22, 10.33, 8.99], [-4.23, 5.94, 10.99], [-2.11, 7.43, 11.12], [-2.12, 8.98, 13.19], [-4.23, 10.47, 13.19], [-4.23, 5.99, 15.31], [-2.12, 7.48, 15.31], [-2.12, 8.98, 17.42], [-4.23, 10.47, 17.42], [-4.23, 6.05, 19.47], [-2.1, 7.49, 19.5], [-2.13, 9.02, 21.65], [-4.31, 10.45, 21.84], [-4.01, 5.66, 23.77], [-1.84, 7.06, 23.29], [-0.02, 0.67, 7.87], [-6.36, 7.42, 6.68], [-6.33, 8.7, 8.86], [0.01, 4.35, 8.99], [-4.23, 11.93, 10.99], [-6.34, 7.43, 11.12], [2.12, 2.99, 13.19], [0.0, 4.49, 13.19], [0.0, 0.0, 15.31], [-6.35, 7.48, 15.31], [2.12, 2.99, 17.42], [0.0, 4.49, 17.42], [-4.24, 11.87, 19.63], [-6.38, 7.44, 19.51], [-6.27, 8.73, 21.74], [0.2, 4.39, 21.69], [3.4, 5.75, 23.86], [-6.21, 7.07, 23.7], [-0.02, 6.65, 7.87], [2.1, 7.42, 6.68], [-2.09, 2.72, 8.86], [-4.22, 4.35, 8.99], [0.01, 5.94, 10.99], [2.12, 7.43, 11.12], [-2.12, 2.99, 13.19], [-4.23, 4.49, 13.19], [0.0, 5.99, 15.31], [2.12, 7.48, 15.31], [-2.12, 2.99, 17.42], [-4.23, 4.49, 17.42], [-0.0, 5.94, 19.59], [2.14, 7.44, 19.51], [-2.06, 3.19, 21.38], [-4.27, 4.49, 21.5], [0.52, 5.59, 23.94], [-2.42, 2.08, 23.73], [-3.25, 10.54, 44.51], [-5.6, 7.22, 44.51], [-5.69, 9.77, 44.18], [-1.54, 2.35, 43.84], [-6.77, 8.35, 43.64], [-4.71, 11.27, 43.64], [-4.01, 8.58, 43.75], [0.22, 1.11, 43.56], [2.17, 5.9, 42.77], [0.58, 3.65, 42.77], [-4.2, 10.48, 42.08], [-5.86, 8.13, 42.08], [-6.05, 5.54, 41.85], [2.34, 4.1, 41.39], [-4.76, 6.88, 41.25], [-2.65, 9.86, 41.25], [-7.65, 6.67, 41.08], [0.71, 5.25, 40.64], [3.12, 6.37, 40.29], [0.45, 2.6, 40.29], [-3.22, 10.86, 39.72], [-5.89, 7.08, 39.72], [-5.65, 9.75, 39.37], [-1.32, 2.2, 38.9], [1.57, 2.4, 38.79], [3.69, 5.39, 38.79], [-4.0, 8.58, 38.67], [0.32, 1.03, 38.2], [2.13, 5.93, 37.85], [0.54, 3.67, 37.84], [-4.22, 10.42, 37.27], [-5.81, 8.16, 37.27], [-6.03, 5.52, 36.92], [2.35, 4.09, 36.44], [-4.78, 6.88, 36.33], [-2.66, 9.87, 36.33], [-7.67, 6.69, 36.22], [0.7, 5.26, 35.74], [3.13, 6.34, 35.39], [0.48, 2.61, 35.39], [-3.22, 10.83, 34.82], [-5.86, 7.1, 34.82], [-5.65, 9.75, 34.46], [-1.32, 2.2, 33.99], [1.57, 2.4, 33.88], [3.69, 5.39, 33.88], [-4.0, 8.58, 33.76], [0.32, 1.03, 33.29], [2.13, 5.93, 32.93], [0.54, 3.67, 32.93], [-4.22, 10.42, 32.36], [-5.81, 8.16, 32.36], [-6.03, 5.52, 32.01], [2.35, 4.09, 31.53], [-4.78, 6.88, 31.42], [-2.66, 9.87, 31.42], [-7.67, 6.69, 31.31], [0.7, 5.26, 30.83], [3.11, 6.36, 30.47], [0.45, 2.6, 30.48], [-3.23, 10.89, 29.93], [-5.9, 7.1, 29.92], [-5.63, 9.72, 29.57], [-1.33, 2.19, 29.11], [1.58, 2.4, 28.98], [3.7, 5.36, 28.95], [-4.02, 8.54, 28.83], [0.29, 1.07, 28.36], [2.14, 5.92, 28.07], [0.57, 3.74, 28.12], [-4.22, 10.32, 27.47], [-5.86, 8.12, 27.38], [-6.14, 5.56, 26.87], [2.29, 4.09, 26.55], [-4.68, 6.8, 26.6], [-2.62, 9.78, 26.66], [-7.73, 6.97, 26.37], [0.67, 5.38, 25.89], [3.2, 6.04, 25.74], [0.65, 2.86, 25.73], [0.98, 7.54, 44.51], [-1.36, 4.23, 44.51], [-1.46, 6.78, 44.18], [-5.77, 5.34, 43.84], [-2.54, 5.36, 43.64], [-0.48, 8.28, 43.64], [0.22, 5.59, 43.75], [-4.01, 4.1, 43.56], [-2.06, 8.89, 42.77], [-3.65, 6.65, 42.77], [0.04, 7.49, 42.08], [-1.63, 5.14, 42.08], [-1.82, 2.55, 41.85], [-1.9, 7.09, 41.39], [-0.53, 3.89, 41.25], [1.58, 6.87, 41.25], [-3.42, 3.68, 41.08], [-3.52, 8.24, 40.64], [-1.11, 9.37, 40.29], [-3.78, 5.59, 40.29], [1.02, 7.86, 39.72], [-1.66, 4.09, 39.72], [-1.42, 6.75, 39.37], [-5.56, 5.19, 38.9], [-2.66, 5.39, 38.79], [-0.55, 8.38, 38.79], [0.23, 5.59, 38.67], [-3.91, 4.02, 38.2], [-2.1, 8.93, 37.85], [-3.69, 6.67, 37.84], [0.01, 7.43, 37.27], [-1.58, 5.17, 37.27], [-1.79, 2.53, 36.92], [-1.88, 7.08, 36.44], [-0.55, 3.89, 36.33], [1.57, 6.88, 36.33], [-3.44, 3.69, 36.22], [-3.53, 8.25, 35.74], [-1.1, 9.33, 35.39], [-3.75, 5.61, 35.39], [1.01, 7.83, 34.82], [-1.63, 4.11, 34.82], [-1.42, 6.75, 34.46], [-5.56, 5.19, 33.99], [-2.66, 5.39, 33.88], [-0.55, 8.38, 33.88], [0.23, 5.59, 33.76], [-3.91, 4.02, 33.29], [-2.1, 8.93, 32.93], [-3.69, 6.67, 32.93], [0.01, 7.43, 32.36], [-1.58, 5.17, 32.36], [-1.79, 2.53, 32.01], [-1.88, 7.08, 31.53], [-0.55, 3.89, 31.42], [1.57, 6.88, 31.42], [-3.44, 3.69, 31.31], [-3.53, 8.25, 30.83], [-1.09, 9.34, 30.52], [-3.75, 5.58, 30.51], [0.99, 7.82, 29.88], [-1.64, 4.1, 29.89], [-1.42, 6.76, 29.54], [-5.54, 5.18, 29.08], [-2.66, 5.39, 28.93], [-0.56, 8.38, 28.96], [0.22, 5.65, 28.88], [-3.91, 4.02, 28.37], [-2.09, 9.05, 28.22], [-3.86, 6.57, 28.19], [0.06, 7.46, 27.37], [-1.53, 5.21, 27.39], [-1.8, 2.57, 26.96], [-1.79, 7.11, 26.21], [-0.47, 3.9, 26.64], [1.69, 6.84, 26.57], [-3.66, 3.7, 26.37], [-3.52, 8.19, 26.16], [-1.2, 9.12, 25.75], [-3.61, 5.61, 25.7]], "largest_force_eV_per_A": 0.069}, "notes_on_the_results": {"warnings": ["Alone, the slab of CuI has rearranged, moving an atom of Cu by 1.3 Å. Its bare levels are that slab's, and the work is measured against it."]}, "run_times": ["structure search with the learned potential PET-MAD and D3 (214 atoms): 451 s on 16 vCPUs (Intel Xeon).", "r²SCAN+rVV10 potentials and edges of a bulk crystal in our DFT code, 2 runs (2 to 20 atoms): 5 to 13 s each on 16 vCPUs (AMD EPYC, Intel Xeon).", "HSE06 band edges of a bulk crystal in our DFT code, 2 runs (2 to 20 atoms): 7 to 11 s each on 16 vCPUs (AMD EPYC).", "r²SCAN+rVV10 relaxation of a slab in our DFT code, 3 runs (54 to 214 atoms): 101 to 1,602 s each on 16 vCPUs (Intel Xeon).", "r²SCAN+rVV10 single point of a slab in our DFT code, 3 runs (54 to 214 atoms): 45 to 506 s each on 16 vCPUs (Intel Xeon)."]}